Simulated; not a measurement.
{"reaction": "RuOF4 + HCl → RuOClF3 + HF", "what": "Protolysis in the gas: the Cl of HCl takes the place of F on Ru, and that leaves with its H.", "about": "One reaction of two uncharged molecules in the gas. The first is a precursor for atomic layer or chemical vapour deposition, a fragment of one or the product of its earlier exchanges, and the other a co-reactant, etchant, by-product or radical that it may meet. Such reactions run where doses overlap, and are only analogues of those on a surface. The reaction was listed by rule, so the same pair may react faster in another way, and its molecules may never have been made. Each is taken as a monomer, though some, such as BH3 and many of Al's, dimerise. Formulas show which atoms are joined, and no multiple bonds.", "method": {"program": "PySCF 2.15.1, in Gaussian basis sets with density fitting. Elements beyond Kr have scalar-relativistic core potentials, and lighter ones no relativity.", "search": "The learned potential OrbMol-v2 searched each molecule's shapes, conformers and spins. It sought the path from random guesses with the bonds half made, and by drawing the free molecules together, and followed each saddle down on both sides. Isomers of one complex are taken to interconvert freely.", "structures": "The lowest few forms of each molecule and the lowest path's saddles were relaxed in ωB97X-D3(BJ), in def2-TZVP with def2-SVP on C and H. So were that path's intermediates, and the reactants' complex and the deepest one where the potential binds them by over 34 kJ/mol, in one whole spin. That functional also gave the harmonic vibrations (by finite differences), the dipoles, the Mayer bond orders and the Hirshfeld charges, whose free atoms are spherical, spin-restricted Hartree–Fock ones.", "energies": "Single points on those structures in def2-TZVPD, with no counterpoise correction. ωB97M-V is the main method, and each molecule has the spin that is lowest in it. Open shells are unrestricted, and so is a singlet saddle, pair's complex or molecule with a partly filled d shell, where ωB97X-D3(BJ) finds that lower. Those states were tested for stability only in that functional, from which the others start. The d⁰ molecules of Cr, Ru and Os were tested too, unless a doubt says otherwise, but are taken as open shells only where all four functionals prefer that by 8 kJ/mol or more, since exact exchange favours it. Other singlet molecules are restricted and untested. r²SCAN has no exact exchange, and usually puts barriers too low. Spin–orbit coupling is left out, but for the levels of free O, OH and halogen atoms, which are from separate first-order PBE0 runs in our DFT code.", "CCSD(T)": "On restricted Hartree–Fock orbitals with a frozen core, in def2-TZVPP, plus MP2's change on going to def2-QZVPP. It isn't extrapolated to a complete basis. Transition metals' outer s and p shells, and the d shells of Ga to Br and In to I, are correlated in these valence bases with no counterpoise correction, which overbinds their saddles and complexes (by up to 26 kJ/mol, or 39%, in a few tests in MP2).", "thermal_terms": "Ideal gases at 1 bar, of rigid rotors with unscaled harmonic vibrations, each in one conformer. The entropy of modes under about 100 cm⁻¹ is damped by Grimme's formula. All the methods share these terms.", "rates": "Transition-state theory from the free reactants over each saddle, with Eckart's tunnelling. That is in series with their meeting, as hard spheres 5 Å across, and with the products' parting, by detailed balance with such a meeting (or for a single product, with its falling apart at kT/h). They're forward rates, in the limit of high pressure, with any complex in a steady state. An error of 10 kJ/mol changes one eightfold at 300 °C. The shared entropies' error can be tenfold too, and isn't in the spread."}, "known_errors": ["Against measurements on small molecules, ωB97M-V missed three of our five marks. Its reaction enthalpies are off by 7 kJ/mol on average (8%) in 27 cases with no transition metal, which passed, and by 20 (24%) in 14 with one, which missed. Its 16 rates of abstraction are off threefold on average, which passed. Its 12 other rates are off twentyfold, and their changes between like cases by 106%, which missed. The worst are its only two of transition metals: Ti(NMe2)4 with NH3 is ten million times too slow, for no known reason, and Fe(CO)4 with H2, which changes spin, 20,000 times too fast. Its 20 activation energies are off by 7 kJ/mol (42%), which missed. In that order CCSD(T), which lacks that Ti case, is off by 6%, 16%, elevenfold, eightfold and 21%. Four more cases have no calculated rate. Nearly all the rates are of silanes and germanes, and none is of Mo, W, Ru, Rh or Ir, nor of an exchange between centres, a silylation, an addition to an oxo or a transfer of O.", "In 47 random cases with a rate, most of them small, a separate search from other random starts gave one over ten times higher in 1 (2%), by 300,000 times, and over ten times lower in 2.", "DFT refines only the potential's lowest saddle for a stage, unless that fails. "], "molecules": {"RuOF4": {"spin": "singlet", "other_spins_over_it_kJ_mol": {"triplet": {"ωB97M-V": 39.7, "PW6B95-D3(BJ)": 29.9, "PBE0-D3(BJ)": 22.1, "r²SCAN-D4": 12.0}}, "reacting_bonds": ["Ru–F 1.83 Å, order 0.83"], "charges_e": ["Ru +1.00"], "dipole_D": 2.36, "symmetry_number": 4}, "HCl": {"spin": "singlet", "reacting_bonds": ["H–Cl 1.28 Å, order 0.99"], "dipole_D": 1.26, "symmetry_number": 1}, "RuOClF3": {"spin": "singlet", "reacting_bonds": ["Ru–Cl 2.20 Å, order 1.06"], "charges_e": ["Ru +0.91"], "dipole_D": 2.18, "symmetry_number": 1}, "HF": {"spin": "singlet", "reacting_bonds": ["H–F 0.93 Å, order 0.97"], "dipole_D": 1.9, "symmetry_number": 1}}, "reaction_enthalpy_at_298_K_kJ_mol": {"ωB97M-V": -35.2, "PW6B95-D3(BJ)": -42.6, "PBE0-D3(BJ)": -42.9, "r²SCAN-D4": -32.4, "CCSD(T)": -46.0, "range": "13.6 kJ/mol, 34% of their mean size", "signs": "agree"}, "of_which_zero_point_kJ_mol": 3.8, "reaction_entropy_at_298_K_J_mol_K": 8.8, "ωB97M-V_reaction_free_energy_at_1_bar_kJ_mol": {"100 °C": -38.5, "200 °C": -39.4, "300 °C": -40.3, "400 °C": -41.3}, "paths": [{"whole_spin": "singlet", "tries": 192, "path": "The lowest found. A lower one may exist.", "stages": [{"saddle_between": "the reactants' complex and the products' complex, by descents in DFT", "imaginary_mode_cm-1": "571i", "enthalpy_over_the_free_reactants_at_298_K_kJ_mol": {"ωB97M-V": 40.1, "PW6B95-D3(BJ)": 37.7, "PBE0-D3(BJ)": 33.8, "r²SCAN-D4": 20.1, "CCSD(T)": 33.6, "range": "20.0 kJ/mol, 60% of their mean size", "signs": "agree"}, "of_which_zero_point_kJ_mol": 0.9, "entropy_at_298_K_J_mol_K": -141.5, "parting": ["Ru–F 1.98 Å, order 0.56", "H–Cl 1.40 Å, order 0.69"], "forming": ["Ru–Cl 2.52 Å, order 0.59", "H–F 1.37 Å, order 0.22"], "charge_on_the_first_reactants_atoms_e": -0.1, "structure_Å": "Ru 0.00 0.00 0.00; F 0.30 -1.34 -1.24; F -0.99 1.15 1.06; F -1.59 0.25 -1.16; F -0.67 -1.31 1.05; O 1.48 0.33 0.47; Cl 0.40 1.80 -1.73; H -0.88 1.22 -1.82"}]}], "rates": {"°C": [100, 200, 300, 400], "log10_rate_constant_cm3_per_molecule_and_s": {"ωB97M-V": [-19.3, -18.0, -17.1, -16.4], "PW6B95-D3(BJ)": [-19.0, -17.7, -16.8, -16.2], "PBE0-D3(BJ)": [-18.4, -17.3, -16.5, -15.9], "r²SCAN-D4": [-16.5, -15.8, -15.2, -14.8], "CCSD(T)": [-18.4, -17.3, -16.5, -15.9], "range": [2.8, 2.2, 1.9, 1.6]}, "ωB97M-V_log10_chance_per_collision": [-9.9, -8.6, -7.7, -7.1], "ωB97M-V_limited_at_300_°C_by": "a saddle", "ωB97M-V_tunnelling_factor_at_the_highest_saddle": [1.2, 1.1, 1.1, 1.1]}, "doubts": ["Some of these results are doubtful; see the notes after them."], "notes_on_the_results": {"doubts": ["On the potential the singlet saddle's descent towards the reactants stops in a strained form, about 31 kJ/mol over them. The way between the two wasn't sought, so the barrier may be higher."]}, "run_times": ["search over shapes, conformers and spins, with the learned potential OrbMol-v2, 4 runs (2 to 6 atoms): 10 to 30 s each on 4 vCPUs (AMD EPYC).", "ωB97X-D3(BJ) relaxations and vibrations, and single points in four functionals, in PySCF, 2 runs (6 atoms): 3,253 to 6,609 s each on 16 vCPUs (AMD EPYC).", "ωB97X-D3(BJ) relaxations and vibrations, and single points in four functionals, in PySCF, 2 runs (2 atoms): 8 to 10 s each on 4 vCPUs (AMD EPYC).", "search for a reaction's path, with the learned potential OrbMol-v2, 2 runs (8 atoms): 336 to 353 s each on 16 vCPUs (AMD EPYC, Intel Xeon).", "ωB97X-D3(BJ) saddle search and vibrations, and single points in four functionals, in PySCF (8 atoms): 1,270 s on 8 vCPUs (Intel Xeon).", "CCSD(T) in a triple-zeta basis, and MP2 in that and a quadruple-zeta one, in PySCF (8 atoms): 1,214 s on 16 vCPUs (AMD EPYC).", "CCSD(T) in a triple-zeta basis, and MP2 in that and a quadruple-zeta one, in PySCF, 2 runs (6 atoms): 455 to 816 s each on 8 vCPUs (AMD EPYC, Intel Xeon).", "CCSD(T) in a triple-zeta basis, and MP2 in that and a quadruple-zeta one, in PySCF, 2 runs (2 atoms): 4 s each on 4 vCPUs (AMD EPYC)."]}